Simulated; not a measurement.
{"formula": "CuPaS3", "space_group": "Cmcm", "property": "orbital make-up of the electronic states", "method": {"name": "r²SCAN, with Löwdin's projections of the states", "program": "our DFT code", "known_error": "In our tests on 61 crystals, our DFT code and VASP agreed within 0.05 eV on a centre and 1 point on a share nine times in ten, but another choice of orbitals often changes a share by 10 to 60% of itself, and typically moves a centre by 0.1 eV, or by 0.3 for an early metal's d and 0.7 for a metal's p."}, "notes": ["Our DFT code projects the states on free atoms' orbitals, made orthogonal by Löwdin's method, and our own script averages over energy, so counts and shares are approximate.", "A shell's centre is the mean energy of the middle 80% of its filled states, over all its element's atoms, and its marks are the means around their 10% and 90% points. Its count includes its share of the bonds, so a formally empty shell has one too.", "Energies are from the valence-band top, and states are counted down to −12 eV, or −17 for Pa 6d and S 3p. A shell may have gaps between its marks, so its centre is a mean and needn't be a level. Weight in a distant band can pull a mark far out, and the centre too.", "In reality the 5f states of Pa are much changed by spin–orbit coupling and by correlation, which are left out, so their figures are only a rough guide.", "The shares of the highest filled and the lowest empty state are means over any states that are degenerate with them. Those within 0.3 eV can differ, since a flatter band nearby can outweigh that state.", "The rest of the states lies in shells that aren't named, such as most elements' outer s, or in no orbital, as between the atoms. Most metals' empty p shells aren't projected on, so their neighbours' counts and shares take in part of that weight.", "The d shell of Pa is wide enough to take in part of the neighbours' states, so its weight in the filled states can be too high.", "The remaining notes are on the crystal's structure and ground state.", "Few compounds of Pa have been made, so a missing competing phase is likelier than usual.", "The ground state's two gaps alone don't show whether spin–orbit coupling has inverted the bands.", "r²SCAN puts Cu's and Ag's filled d levels too high, so such a compound's gap is typically 0.6 to 1.1 eV too narrow, and can close.", "With spin–orbit coupling a gap in r²SCAN is usually too narrow, unless the bands are inverted, so it needn't be nearer the real one than the gap without."], "caution": "The crystal's structure or ground state is in some doubt; see the notes after the results.", "values": {"filled_shells": {"Cu 3d": {"electrons_per_atom": 9.6, "centre_eV": -2.79, "lower_mark_eV": -4.5, "upper_mark_eV": -1.4}, "Pa 6d": {"electrons_per_atom": 2.7, "centre_eV": null, "lower_mark_eV": null, "upper_mark_eV": -2.1}, "Pa 5f": {"electrons_per_atom": 1.6, "centre_eV": -2.36, "lower_mark_eV": -4.6, "upper_mark_eV": -1.0}, "S 3p": {"electrons_per_atom": 4.5, "centre_eV": -3.65, "lower_mark_eV": -5.7, "upper_mark_eV": -1.4}}, "shares_within_0.3_eV_of_the_valence_band_top_percent": {"S 3p": 64, "Pa 5f": 16, "Cu 3d": 15, "Pa 6d": 1, "the rest": 3}, "shares_within_0.3_eV_of_the_conduction_band_bottom_percent": {"Pa 5f": 90, "S 3p": 3, "Pa 6d": 3, "Cu 3d": 1, "the rest": 2}, "shares_of_the_highest_filled_state_percent": {"S 3p": 76, "Cu 3d": 13, "Pa 5f": 8, "Pa 6d": 2, "the rest": 2}, "shares_of_the_lowest_empty_state_percent": {"Pa 5f": 94, "Pa 6d": 2, "S 3p": 2, "Cu 3d": 1, "the rest": 2}}, "structure": {"cell": {"a": 3.77, "b": 12.471, "c": 8.553}, "sites": [["Cu", "4c", 0, 0.0199, 0.25], ["Pa", "4c", 0, 0.7624, 0.25], ["S", "4c", 0, 0.4176, 0.25], ["S", "8f", 0, 0.1575, 0.07]], "relaxed_in": "r²SCAN", "starting_structure": "a guess, made by putting other elements into another crystal's structure, and relaxing or resizing it with learned potentials"}, "ground_state": {"method": "r²SCAN", "program": "our DFT code", "energy_above_hull_meV_per_atom": 0, "magnetic_order": "none"}, "notes_on_the_results": {"notes": ["Part of Pa 6d lies far down, among the s bands, which pull its lower mark down to −13.4 eV, and can pull its centre too, which comes out at −5.68 eV, so neither is given as a value.", "The remaining notes are on the crystal's structure and ground state.", "Learned potentials relaxed some other structures of this formula and put them higher, and DFT didn't calculate them, so one may still be lower."]}, "run_times": {"this_property": ["Our DFT code, r²SCAN single point with density of states (10 atoms, 256 k-points, 1,575-point k-mesh for the density of states): 17 s on 16 vCPUs (AMD EPYC)."]}}